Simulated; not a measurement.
{"series": "Adsorption of compounds of Hf on Si₀.₅Ge₀.₅(100)-(2×1), with one H on each dimer atom", "what_changes": "the ligands", "about": "These values are gathered from the members' own records, and the series may have further members that aren't given here. A pair of members is compared in the methods that have both. The methods disagree on it if two put it in opposite orders, each by more than any stated margin, and it's otherwise too close to tell if one is within that margin. Signs are counted likewise. A percentage is null where the mean size is within the margin. Agreement between methods doesn't show that they're right.", "quantities": [{"quantity": "adsorption energy, in eV", "methods_and_checks": ["Plane-wave PAW DFT, with one adsorbate in a periodic slab's cell. A learned potential proposed the poses, r²SCAN+rVV10 relaxed the best, and the other functionals took its lowest structure, which they relaxed again on metals and left as it was elsewhere, so another form may be lower in them. Each value is for the lowest structure found in which the adsorbate stays whole, counted from the clean slab and the free adsorbate, and is negative for binding. A member that reacted in every start, or in effect in its lowest structure, is missing. Reactions weren't searched for and no barrier was calculated, so a member with no remark on a lower product may be only metastable too. Members can also differ in their cell, as each one's coverage shows, and unlike surfaces in their slab's thickness and in how fully they're ended."], "members": [{"member": "HfF4", "note": "0.8 per nm²; Hf partly bonded to the surface's H at 2.44 Å; its class is unchecked against measurements", "r²SCAN+rVV10": -0.62, "rev-vdW-DF2": -0.45, "RPBE-D3": -0.41, "HSE06-D3": -0.64, "ωB97M-V": -0.61}, {"member": "HfCl4", "note": "0.8 per nm²; Hf bonded to the surface's H at 2.31 Å; its class is unchecked against measurements", "r²SCAN+rVV10": -0.51, "rev-vdW-DF2": -0.45, "RPBE-D3": -0.48, "HSE06-D3": -0.75, "ωB97M-V": -0.63}, {"member": "HfBr4", "note": "0.8 per nm²; Hf bonded to the surface's H at 2.27 Å; its class is unchecked against measurements", "r²SCAN+rVV10": -0.53, "rev-vdW-DF2": -0.47, "RPBE-D3": -0.56, "HSE06-D3": -0.82, "ωB97M-V": -0.65}, {"member": "HfI4", "note": "0.8 per nm²; Hf partly bonded to the surface's H at 2.37 Å; its class is unchecked against measurements", "r²SCAN+rVV10": -0.53, "rev-vdW-DF2": -0.49, "RPBE-D3": -0.6, "HSE06-D3": -0.96, "ωB97M-V": -0.7}, {"member": "Hf(OMe)4", "note": "0.8 per nm²; no bond to the surface; counted from the monomer, though its vapour can be largely dimers; the search also met a lower product of a reaction, at -0.62 eV in r²SCAN+rVV10; its class is unchecked against measurements", "r²SCAN+rVV10": -0.55, "rev-vdW-DF2": -0.44, "RPBE-D3": -0.52, "HSE06-D3": -0.63, "ωB97M-V": -0.64}, {"member": "HfCp2Cl2", "note": "0.8 per nm²; no bond to the surface; its class is unchecked against measurements", "r²SCAN+rVV10": -0.59, "rev-vdW-DF2": -0.55, "RPBE-D3": -0.58, "HSE06-D3": -0.79, "ωB97M-V": -0.77}, {"member": "HfCp2Me2", "note": "0.8 per nm²; no bond to the surface; its class is unchecked against measurements", "r²SCAN+rVV10": -0.56, "rev-vdW-DF2": -0.51, "RPBE-D3": -0.54, "HSE06-D3": -0.73, "ωB97M-V": -0.71}, {"member": "Hf(OEt)4", "note": "0.4 per nm²; no bond to the surface; counted from the monomer, though its vapour can be largely dimers; the search also met a lower product of a reaction, at -0.84 eV in r²SCAN+rVV10; its class is unchecked against measurements", "r²SCAN+rVV10": -0.71, "rev-vdW-DF2": -0.62, "RPBE-D3": -0.67, "HSE06-D3": -0.82, "ωB97M-V": -0.83}, {"member": "Hf(MeCp)2Me(OMe)", "note": "0.4 per nm²; no bond to the surface; its class is unchecked against measurements", "r²SCAN+rVV10": -0.64, "rev-vdW-DF2": -0.59, "RPBE-D3": -0.6, "HSE06-D3": -0.82, "ωB97M-V": -0.82}, {"member": "Hf(NMe2)4", "note": "0.8 per nm²; no bond to the surface; its class is unchecked against measurements", "r²SCAN+rVV10": -0.69, "rev-vdW-DF2": -0.62, "RPBE-D3": -0.64, "HSE06-D3": -0.83, "ωB97M-V": -0.81}, {"member": "HfCp(NMe2)3", "note": "0.8 per nm²; no bond to the surface; its class is unchecked against measurements", "r²SCAN+rVV10": -0.67, "rev-vdW-DF2": -0.62, "RPBE-D3": -0.64, "HSE06-D3": -0.82, "ωB97M-V": -0.81}, {"member": "Hf(OiPr)4", "note": "0.4 per nm²; no bond to the surface; counted from the monomer, though its vapour can be largely dimers; the search also met a lower product of a reaction, at -0.89 eV in r²SCAN+rVV10; its class is unchecked against measurements", "r²SCAN+rVV10": -0.79, "rev-vdW-DF2": -0.73, "RPBE-D3": -0.79, "HSE06-D3": -0.97}, {"member": "Hf(NEtMe)4", "note": "0.4 per nm²; no bond to the surface; its class is unchecked against measurements. ", "r²SCAN+rVV10": -0.74, "rev-vdW-DF2": -0.68, "RPBE-D3": -0.69, "HSE06-D3": -0.92, "ωB97M-V": -0.93}, {"member": "Hf(OtBu)4", "note": "0.4 per nm²; no bond to the surface; its class is unchecked against measurements", "r²SCAN+rVV10": -0.72, "rev-vdW-DF2": -0.63, "RPBE-D3": -0.69, "HSE06-D3": -0.89, "ωB97M-V": -0.91}, {"member": "Hf(NEt2)4", "note": "0.4 per nm²; no bond to the surface; its class is unchecked against measurements", "r²SCAN+rVV10": -0.79, "rev-vdW-DF2": -0.73, "RPBE-D3": -0.71, "HSE06-D3": -0.98, "ωB97M-V": -0.98}], "agreement": {"margin": 0.05, "all methods": {"on_each_member's_sign": {"agree": 15, "disagree": 0}, "on_each_pair's_order": {"agree": 47, "disagree": 12, "too_close_to_tell": 46}}, "rev-vdW-DF2 against r²SCAN+rVV10": {"on_each_member's_sign": {"agree": 15, "disagree": 0}, "on_each_pair's_order": {"agree": 68, "disagree": 1, "too_close_to_tell": 36}, "mean_difference": 0.0707, "mean_absolute_difference_as_percent_of_the_mean_size": 11.0, "mean_absolute_difference_in_changes_between_members_as_percent_of_their_mean_size": 29.4}, "RPBE-D3 against r²SCAN+rVV10": {"on_each_member's_sign": {"agree": 15, "disagree": 0}, "on_each_pair's_order": {"agree": 61, "disagree": 5, "too_close_to_tell": 39}, "mean_difference": 0.0347, "mean_absolute_difference_as_percent_of_the_mean_size": 7.5, "mean_absolute_difference_in_changes_between_members_as_percent_of_their_mean_size": 52.3}, "HSE06-D3 against r²SCAN+rVV10": {"on_each_member's_sign": {"agree": 15, "disagree": 0}, "on_each_pair's_order": {"agree": 51, "disagree": 10, "too_close_to_tell": 44}, "mean_difference": -0.182, "mean_absolute_difference_as_percent_of_the_mean_size": 28.3, "mean_absolute_difference_in_changes_between_members_as_percent_of_their_mean_size": 86.9}, "ωB97M-V against r²SCAN+rVV10": {"on_each_member's_sign": {"agree": 14, "disagree": 0}, "on_each_pair's_order": {"agree": 55, "disagree": 2, "too_close_to_tell": 34}, "mean_difference": -0.139, "mean_absolute_difference_as_percent_of_the_mean_size": 22.3, "mean_absolute_difference_in_changes_between_members_as_percent_of_their_mean_size": 53.8}}}]}